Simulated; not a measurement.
{"formula": "SrTi4(AsO4)6", "space_group": "R-3", "property": "elastic stiffness", "method": {"name": "r²SCAN, from the stresses under strains of about 1% with the atoms relaxed, at 0 K", "program": "dft", "known_error": "In our tests of r²SCAN on semiconductors and insulators without moments, the bulk modulus was typically 6% from the measured one (167 crystals), and the shear modulus 4%, mostly too high (57)."}, "notes": ["The constants are the independent ones, in Voigt's notation, with x along a and y in the plane of a and b.", "The first three moduli are a polycrystal's, as Hill's means of Reuss's and Voigt's bounds, and they give the sound speeds and the Debye temperature. The hydrostatic bulk modulus is a single crystal's, in the limit of zero pressure. The minimum conductivity is Cahill's estimate of what vibrations alone would carry in the same solid fully disordered, at high temperature, and isn't the crystal's.", "An elastically stable crystal can still have unstable vibrations.", "The remaining notes are on the crystal's structure and ground state.", "In a wide-gap oxide of Ti, V, Nb, Ta, Mo or W, the gap in r²SCAN is typically 0 to 15% below the measured edge of absorption, by our tests."], "values": {"bulk_modulus_GPa": 59.8, "shear_modulus_GPa": 44.1, "young_modulus_GPa": 106, "poisson_ratio": 0.2, "elastically_stable": true, "elastic_constants_GPa": {"C11": 99.6, "C12": 14.3, "C13": 47.6, "C33": 151, "C44": 52.1, "C14": -6.4, "C15": -0.7}, "density_g_per_cm3": 3.75, "hydrostatic_bulk_modulus_GPa": 56.2, "bulk_modulus_bounds_GPa": [56.2, 63.3], "shear_modulus_bounds_GPa": [42.8, 45.5], "universal_anisotropy_index": 0.44, "bulk_over_shear_modulus": 1.35, "young_moduli_along_x_y_z_GPa": [83.8, 83.8, 112], "linear_compressibilities_along_x_y_z_per_TPa": [8.17, 8.17, 1.47], "longitudinal_sound_speed_km_per_s": 5.62, "transverse_sound_speed_km_per_s": 3.43, "mean_sound_speed_km_per_s": 3.79, "debye_temperature_K": 467, "minimum_lattice_thermal_conductivity_W_per_m_K": 1.2}, "structure": {"cell": {"a": 8.558, "c": 23.295}, "sites": [["Sr", "3a", 0, 0, 0], ["Ti", "6c", 0, 0, 0.1465], ["Ti", "6c", 0, 0, 0.3551], ["As", "18f", 0.002, 0.2814, 0.748], ["O", "18f", 0.0138, 0.821, 0.1889], ["O", "18f", 0.0237, 0.1866, 0.0883], ["O", "18f", 0.087, 0.2161, 0.399], ["O", "18f", 0.0934, 0.2154, 0.6962]], "relaxed_in": "r²SCAN", "starting_structure": "a guess, made by putting other elements into another crystal's structure, and relaxing or resizing it with learned potentials"}, "ground_state": {"method": "r²SCAN", "program": "dft", "energy_above_hull_meV_per_atom": 0, "magnetic_order": "none"}, "run_times": {"this_property": ["r²SCAN relaxation in a fixed cell for the elastic constants, 5 runs (35 atoms, 50 k-points): from 14 s (2 steps) to 59 s (6 steps) on 16 vCPUs (AMD EPYC), summing to 3.9 min."]}}